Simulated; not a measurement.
{"title": "Diffusion of V through Ti₂AlN, as an interstitial", "series": ["Guests in Ti₂AlN, between the sites", "V in conducting nitrides, between the sites"], "method": "Plane-wave PAW DFT in our DFT code, in a neutral periodic cell of the ideal crystal, of fixed size, at 0 K, with no zero-point energy or spin–orbit coupling. The learned potential PET-OMat-S 1.0 proposed starting structures, and gives none of the values. r²SCAN relaxed them with quicker settings: a 2×2×2 k-mesh, a smearing of 0.2 eV, coarser grids, larger cores for a host's late metals, and plane waves that fade out around 390 eV. r²SCAN's energies are single points at those structures, on a 6×6×5 mesh (interpolated from a coarser one) with that cutoff at 510 eV and a search for lower electronic and magnetic states, and are extrapolated from a smearing of 0.1 eV to none. PBEsol, RPBE and optB86b-vdW gave single points on the coarse mesh, with spin only where r²SCAN has moments and with those structures stretched to each one's own lattice, and take r²SCAN's correction for the mesh.", "search": "The potential found 24 forms and tried 78 paths between them. r²SCAN then made 20 relaxations, screened the saddles that could matter by single points, and made 11 climbing-image elastic bands, from bent starts. No saddle's vibrations were calculated. The search lets the guest push out a host atom that stays near, but adds no other defect to the ideal crystal. This is diffusion through the perfect lattice, while in a real film grain boundaries are often much faster.", "definitions": "The migration barrier is the highest saddle of the lowest path found on which the guest can travel without end, over the defect's lowest form. The highest saddle over the guest's own element is the solution energy plus the barrier. The guest comes from body-centred cubic V. A relaxation volume is by how much the defect would swell the crystal at a fixed shape (which the bulk modulus also assumes), and directions are on the conventional cell's three axes.", "known_errors": "Interstitials' barriers in compounds haven't been checked against measurements. In tests, a final mesh 1.6 times as dense moved 9 barriers by 0.01 eV on average (0.4% of their size, and 0.03 eV at most), and 21 vacancies' formation energies by 0.03 eV on average (1.4% of their size, and 0.13 eV at most). Cells of twice the size moved 14 barriers by 0.09 eV on average (3.0% of their size, and 0.39 eV at most), and 12 vacancies' formation energies by 0.07 eV on average (2.3% of their size, and 0.29 eV at most). VASP in our DFT code's place moved 7 barriers by 0.01 eV on average (0.3% of their size, and 0.02 eV at most), and 4 vacancies' formation energies by 0.01 eV on average (0.3% of their size, and 0.02 eV at most). The search can miss a lower path or form. Of 53 routes that a test searched again, twice as hard and with other potentials, 4 ended with a saddle or a resting form over 0.1 eV lower, and 2 with one that much higher, by up to 23% of the barrier. ", "host": {"name": "Ti₂AlN", "structure": "layered MAX phase", "space_group": "P6_3/mmc (194)", "r²SCAN lattice constants, Å": [2.977, 2.977, 13.621], "r²SCAN bulk modulus, GPa": 167, "supercell": "128 sites, at least 11.91 Å from their images", "formation energy, eV per atom": {"r²SCAN": -1.3, "PBEsol": -1.29, "RPBE": -1.07, "optB86b-vdW": -1.28}, "r²SCAN mean Bader charges, e": {"Ti": 1.36, "Al": -0.84, "N": -1.88}}, "values": {"migration barrier, eV": {"r²SCAN": 0.37, "PBEsol": 0.41, "RPBE": 0.37, "optB86b-vdW": 0.39}, "solution energy, eV": {"r²SCAN": 3.03, "PBEsol": 3.32, "RPBE": 3.1, "optB86b-vdW": 3.17}, "highest saddle over the guest's own element, eV": {"r²SCAN": 3.4, "PBEsol": 3.72, "RPBE": 3.47, "optB86b-vdW": 3.56}, "directions": "That barrier is for travel within the (0 0 1) plane or any equivalent.", "migration barrier in all three dimensions (an upper bound), eV": {"r²SCAN": 5.77, "PBEsol": 5.31, "RPBE": 5.19, "optB86b-vdW": 5.24}, "agreement": "r²SCAN, PBEsol, RPBE and optB86b-vdW put the migration barrier from 0.37 to 0.41 eV, a spread of 11% of r²SCAN's value."}, "rates": {"about": "Each is log₁₀ of a rate in s⁻¹, as ν exp(−E/kT) with that functional's energy. ν is 4 THz, the frequency in a sine-shaped well of the limiting hop's r²SCAN height, length and mass. That leaves out the entropy and the number of equivalent hops, which can add two or more decades, and an error of 0.1 eV is 0.75 decades at 400 °C.", "one interstitial's passages over the highest saddle": {"100 °C": {"r²SCAN": 7.6, "PBEsol": 7.1, "RPBE": 7.7, "optB86b-vdW": 7.3}, "400 °C": {"r²SCAN": 9.8, "PBEsol": 9.6, "RPBE": 9.9, "optB86b-vdW": 9.7}, "800 °C": {"r²SCAN": 10.9, "PBEsol": 10.7, "RPBE": 10.9, "optB86b-vdW": 10.8}}}, "the lowest form, in r²SCAN": {"form": "The guest lies off the sites, 0.88 Å from the nearest. Empty or shared site: Al (0.9 Å from the guest). An atom of Al lies off the sites, 2.31 Å from the guest.", "guest's nearest atoms' distances, Å": {"Al": [2.31, 2.43, 2.67, 2.7], "Ti": [2.54, 2.54, 2.89, 2.89]}, "guest's moment, μB": 1.8, "relaxation volume, Å³": 12.8, "guest's moment in the other methods, μB": {"PBEsol": 0.0, "RPBE": 0.85, "optB86b-vdW": 0.0}, "atoms around the guest (x y z from it, Å)": "Al 2.21 -0.68 0.00; Al -2.43 0.13 0.00; Ti -0.64 0.95 -2.27; Ti -0.64 0.95 2.27; Al -0.62 -2.59 0.00; Al -0.65 2.62 0.00; Ti 0.88 -1.65 2.21; Ti 0.88 -1.65 -2.21; Ti 2.36 0.93 2.21; Ti 2.36 0.93 -2.21; Ti -2.08 -1.61 2.20; Ti -2.08 -1.61 -2.20"}, "the highest saddle, in r²SCAN": {"on a hop in which": "an atom of Al moves 1.48 Å and an atom of Al moves 1.42 Å", "guest's nearest atoms' distances, Å": {"Al": [2.57, 2.67, 2.79, 2.86, 3.16], "Ti": [2.67, 2.67, 2.79, 2.79, 3.03, 3.03]}, "guest's moment, μB": 1.9, "relaxation volume, Å³": 13.0, "guest's moment in the other methods, μB": {"PBEsol": 0.0, "RPBE": 0.51, "optB86b-vdW": 0.0}, "atoms around the guest (x y z from it, Å)": "Al 2.49 -0.64 0.00; Ti -1.10 0.92 2.25; Ti -1.10 0.92 -2.25; Al -2.67 0.08 0.00; Ti 0.43 -1.66 -2.20; Ti 0.43 -1.66 2.20; Al -1.11 -2.55 0.00; Al -1.17 2.60 0.00; Ti 1.87 0.91 -2.21; Ti 1.87 0.91 2.21; Al 1.48 2.80 0.00; Al 1.78 -2.91 0.00"}, "path": {"about": "Energies here are r²SCAN's with the quicker settings, over form A, which is the lowest with the final ones. These hops can be repeated without end, and each round advances the guest by 2.58 Å along [1 2 0] on average.", "forms": {"A": {"energy, eV": 0.0, "form": "The guest lies off the sites, 0.88 Å from the nearest. Empty or shared site: Al (0.9 Å from the guest). An atom of Al lies off the sites, 2.31 Å from the guest."}, "B": {"energy, eV": 0.3, "form": "The guest is on a site of Al, 0.08 Å from its centre. An atom of Al (3.5 Å from the guest) lies off the sites, 2.31 Å from an atom of Al."}}, "hops": [{"from": "A", "to": "B", "in which": "an atom of Al moves 1.48 Å and an atom of Al moves 1.42 Å", "top, eV": 0.38}, {"from": "B", "to": "A", "in which": "an atom of Al moves 1.48 Å and an atom of Al moves 1.42 Å", "top, eV": 0.38}, {"from": "A", "to": "A", "in which": "an atom of Al moves 1.29 Å, an atom of Al moves 1.29 Å and the guest moves 1.23 Å", "top, eV": 0.26}, {"from": "A", "to": "A", "in which": "the guest moves 1.02 Å", "top, eV": 0.07}]}, "run_times": ["r²SCAN relaxation of the perfect supercell, in our DFT code (128 atoms): 70 s on 16 vCPUs (AMD EPYC).", "r²SCAN single points at the full cutoff, on the fine mesh with a search for lower electronic states, and on the coarse mesh, in our DFT code (128 atoms): 373 s on 32 vCPUs (AMD EPYC).", "single points in PBEsol, RPBE, optB86b-vdW, in our DFT code (128 atoms): 147 s on 8 vCPUs (AMD EPYC).", "relaxations of a reference crystal or molecule in each functional, in our DFT code, 10 runs (1 to 8 atoms): 6 to 39 s each on 8 vCPUs (AMD EPYC, Intel Xeon).", "a search for forms and paths with the learned potential PET-OMat-S 1.0, which only proposes structures, 2 runs (129 atoms): 1,382 to 1,561 s each on 8 vCPUs (AMD EPYC).", "a stretch of the search for the lowest path, which is many r²SCAN relaxations and elastic bands, in our DFT code (129 atoms): 1,066 s on one H100.", "r²SCAN single points at the full cutoff, on the fine mesh with a search for lower electronic states, and on the coarse mesh, in our DFT code, 4 runs (129 atoms): 35 to 44 s each on one H100.", "single points in PBEsol, RPBE, optB86b-vdW, in our DFT code (129 atoms): 109 s on one H100."]}